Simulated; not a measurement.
{"material": "Fd-3m C(100) on Pbca HfO₂(001)", "family": "junctions of semiconductors and insulators", "design": {"substrate": "HfO2 Pbca", "film": "C", "fit": 1}, "method": "One abrupt interface between two stoichiometric slabs in vacuum, at 0 K, with the film strained to the substrate. Indices are on the axes of each space group's standard setting. Each crystal was relaxed beforehand in r²SCAN+rVV10 in VASP. The learned potential PET-MAD ranked its faces and endings, and with D3 chose the arrangement, and but for magnetic metals and some other magnets set the film's thinning and inner displacements and each slab's far face, which DFT holds as they are. r²SCAN+rVV10 in our DFT code (PAW, 480 eV, dipole correction) relaxed up to 6 Å on each side of the interface, and the same atoms of each slab alone, for up to three pairs of endings. The values are those of the pair with the highest work of separation less the cost of its two cuts, which is the potential's less what the bare slabs gain in DFT. Band edges are those of the unstrained bulk crystals in HSE06, plus any spin–orbit shift from r²SCAN in VASP, lined up by the atoms' potentials in each slab's middle, and followed to the interface along any field there.", "check_against_measurements": {"summary": "The valence offsets were compared with published measurements on 103 pairs, whatever face was measured, and the conduction offsets on 40, many of them derived from measured gaps. They were 0.91 and 0.93 eV off (root mean square). Half of the valence offsets were within 0.38 eV, but 19 missed by over 1 eV, and the worst by 3.9 eV. Sorted afterwards, those with a face that is said to be made neutral by a partly filled plane, or with a warning of a field, did no better than predicting no change, and those with a gap of over 6 eV were about 1.2 eV off. The work and the dipole are unchecked. About a fifth of the library was added after this comparison: most of its magnets, ordered alloys and semimetals, every crystal of over 24 atoms, and those with Pr, Nd or a noble gas.", "properties": {"valence offset": {"bar": "missed, with a mean error in a change of 0.92 eV, against a bar of 0.35 and 1.76 for predicting no change", "least_change_taken_as_resolved": "0.95 eV"}, "conduction offset": {"bar": "missed, with a mean error in a change of 0.70 eV, against a bar of 0.35 and 1.42 for predicting no change", "least_change_taken_as_resolved": "0.95 eV"}}}, "known_limit": "Our DFT code often warns that a k-mesh, which is shifted off Γ, lacks the crystal's symmetry. For 107 bulk crystals with that warning, the HSE06 gaps were within 0.1 eV of VASP's. Its effect on the slabs is untested.", "warnings": ["Nothing tests how far the two crystals would react in time, or whether this interface could be grown. Other faces, endings or oxygen contents can give very different values."], "caution": "Some of these results are doubtful; see the notes after them.", "substrate": {"formula": "HfO2", "space_group": "Pbca", "lattice_lengths_A": [5.037, 9.968, 5.214], "face": "(001)", "cells_in_the_ending": 1, "outer_planes_before_relaxing": "O₂, O₂ at 0.6 Å, Hf₂ at 1.1 Å, Hf₂ at 1.4 Å (the cut goes through a plane of O₄, and leaves it partly filled, with O₂)", "on_the_relaxed_bare_face": "each element's outermost atom lies at a depth of 0.0 Å for O and 1.0 Å for Hf", "hse06_gap_eV": 6.01, "r2scan_rvv10_gap_without_spin_orbit_coupling_eV": 4.88, "spin_orbit_coupling_included": true, "bare_ionisation_energy_eV": 9.21, "bare_electron_affinity_eV": 3.2}, "film": {"formula": "C", "space_group": "Fd-3m", "lattice_lengths_A": [3.559, 3.559, 3.559], "face": "(100)", "cells_in_the_ending": 1, "outer_planes_before_relaxing": "C, C at 0.9 Å, C at 1.8 Å, C at 2.7 Å", "note": "The lattice lengths are the unstrained crystal's, and the bare levels the strained film's.", "hse06_gap_eV": 5.3, "r2scan_rvv10_gap_without_spin_orbit_coupling_eV": 4.34, "spin_orbit_coupling_included": false, "bare_ionisation_energy_eV": 6.68, "bare_electron_affinity_eV": 1.37}, "fit": "8 cells of C(100) on 1 of HfO₂(001), with [011] along [100], in 50.2 Å² and 228 atoms; the film is strained by +0.1% and −1.0% in the plane and +0.1% along its normal", "values": {"valence_offset_eV": 3.6, "conduction_offset_eV": 2.9, "work_of_separation_J_per_m2": 2.52, "shortest_distance_across_A": 1.41, "interface_dipole_eV": 1.07, "alignment": "staggered (type II), with the lower conduction edge in HfO₂ and the higher valence edge in C"}, "standard_errors": {}, "definitions": {"valence_offset_eV": "The film's valence edge less the substrate's.", "conduction_offset_eV": "The film's conduction edge less the substrate's.", "work_of_separation_J_per_m2": "The energy to part the interface into two relaxed slabs, with the film still strained.", "shortest_distance_across_A": "The shortest distance between an atom of the substrate and one of the film.", "interface_dipole_eV": "How far joining raises the film's levels against the substrate's, from where a common vacuum level puts them."}, "search": ["the learned potential PET-MAD, with D3's dispersion, relaxed 32 placings, and has a work of separation of 2.12 J/m² for this one", "HfO₂ ends, before relaxing and in one cell of its face, in O₂, O₂ at 0.6 Å, Hf₂ at 1.1 Å, Hf₂ at 1.4 Å (the cut goes through a plane of O₄, and leaves it partly filled, with O₂)", "C ends, before relaxing and in one cell of its face, in C, C at 0.9 Å, C at 1.8 Å, C at 2.7 Å", "the far face of C, away from the interface, is capped with hydrogen, which the count of atoms includes"], "other_endings": [], "bonding": "shortest distance across 1.41 Å (C–O, the film's atom first); contacts within 1.17 times their covalent radii and 0.7 Å of both atoms' shortest: C–O 8.0 per nm² at 1.41–1.44 Å, C–Hf 8.0 per nm² at 2.48–2.49 Å", "structure": {"cell_A": [[5.037, 0.0, 0.0], [0.0, 9.968, 0.0], [0.0, 0.0, 48.0]], "symbols": "O O O O Hf Hf Hf Hf O O O O O O O O Hf Hf Hf Hf O O O O O O O O Hf Hf Hf Hf O O O O O O O O Hf Hf Hf Hf O O O O O O O O Hf Hf Hf Hf O O O O O O O O Hf Hf Hf Hf O O O O O O O O Hf Hf Hf Hf O O O O C C C C C C C C C C C C C C C C H H C C C C C C C C C C C C C C C C H H C C C C C C C C C C C C C C C C H H C C C C C C C C C C C C C C C C H H C C C C C C C C C C C C C C C C H H C C C C C C C C C C C C C C C C H H C C C C C C C C C C C C C C C C H H C C C C C C C C C C C C C C C C H H", "substrate_atoms": 84, "positions_from_the_learned_potential_A": [[2.62, 4.96, 7.41], [4.93, 9.94, 7.41], [2.21, 7.79, 7.67], [0.31, 2.81, 7.67], [3.79, 3.78, 8.44], [3.77, 8.76, 8.44], [1.55, 6.2, 8.61], [0.97, 1.21, 8.61], [2.9, 2.09, 9.02], [4.66, 7.07, 9.02], [2.6, 4.78, 9.92], [4.96, 9.77, 9.92], [0.09, 4.8, 9.74], [2.43, 9.78, 9.74], [0.43, 2.19, 10.38], [2.1, 7.17, 10.37], [3.87, 6.12, 10.89], [3.69, 1.14, 10.89], [1.3, 3.84, 11.27], [1.22, 8.82, 11.27], [4.45, 7.86, 11.77], [3.11, 2.87, 11.77], [0.05, 5.19, 12.32], [2.47, 0.21, 12.32], [2.57, 5.25, 12.49], [4.99, 0.27, 12.49], [1.86, 7.89, 13.07], [0.66, 2.9, 13.07], [3.81, 3.84, 13.53], [3.75, 8.82, 13.53], [1.23, 6.13, 13.9], [1.29, 1.15, 13.9], [3.18, 2.08, 14.36], [4.37, 7.07, 14.36], [2.51, 4.75, 14.95], [0.01, 9.73, 14.95], [5.02, 4.75, 15.08], [2.53, 9.73, 15.08], [0.66, 2.08, 15.67], [1.86, 7.07, 15.67], [3.75, 6.13, 16.14], [3.81, 1.15, 16.14], [1.29, 3.84, 16.5], [1.23, 8.82, 16.5], [4.37, 7.89, 16.96], [3.18, 2.9, 16.96], [0.01, 5.22, 17.56], [2.51, 0.23, 17.56], [2.53, 5.22, 17.68], [5.02, 0.23, 17.68], [1.86, 7.89, 18.28], [0.66, 2.9, 18.28], [3.81, 3.84, 18.74], [3.75, 8.82, 18.74], [1.23, 6.13, 19.11], [1.29, 1.15, 19.11], [3.18, 2.08, 19.57], [4.37, 7.07, 19.57], [2.51, 4.73, 20.2], [0.01, 9.72, 20.2], [5.03, 4.76, 20.33], [2.53, 9.75, 20.33], [0.62, 2.1, 20.89], [1.9, 7.09, 20.89], [3.78, 6.13, 21.35], [3.78, 1.15, 21.35], [1.29, 3.84, 21.71], [1.23, 8.82, 21.71], [4.47, 7.8, 22.28], [3.09, 2.82, 22.28], [0.05, 5.17, 22.88], [2.46, 0.19, 22.87], [2.59, 5.21, 22.86], [4.97, 0.23, 22.85], [1.98, 7.82, 23.47], [0.53, 2.83, 23.48], [3.85, 3.85, 23.94], [3.71, 8.83, 23.92], [1.45, 6.16, 24.37], [1.07, 1.17, 24.37], [2.82, 2.01, 24.94], [4.74, 7.0, 24.93], [2.31, 4.49, 25.18], [0.2, 9.47, 25.17], [3.92, 9.39, 39.57], [3.76, 0.67, 38.74], [5.03, 0.67, 37.84], [5.03, 9.39, 36.95], [3.77, 9.39, 36.07], [3.77, 0.67, 35.18], [5.03, 0.67, 34.29], [5.03, 9.39, 33.4], [3.77, 9.39, 32.51], [3.77, 0.67, 31.61], [5.03, 0.67, 30.72], [5.02, 9.39, 29.84], [3.75, 9.4, 28.99], [3.79, 0.68, 28.15], [4.97, 0.67, 27.22], [4.6, 9.41, 26.42], [3.52, 9.39, 40.59], [4.92, 9.39, 39.83], [3.92, 6.9, 39.57], [3.76, 8.15, 38.74], [5.03, 8.15, 37.84], [5.03, 6.9, 36.95], [3.77, 6.9, 36.07], [3.77, 8.15, 35.18], [5.03, 8.15, 34.29], [5.03, 6.9, 33.4], [3.77, 6.9, 32.51], [3.77, 8.15, 31.61], [5.03, 8.15, 30.72], [5.03, 6.9, 29.84], [3.77, 6.91, 29.0], [3.74, 8.15, 28.14], [4.9, 8.14, 27.17], [4.43, 6.91, 26.31], [3.52, 6.9, 40.59], [4.92, 6.9, 39.83], [3.92, 4.41, 39.57], [3.76, 5.66, 38.74], [5.03, 5.66, 37.84], [5.03, 4.41, 36.95], [3.77, 4.41, 36.07], [3.77, 5.66, 35.18], [5.03, 5.66, 34.29], [5.03, 4.41, 33.4], [3.77, 4.41, 32.51], [3.77, 5.66, 31.61], [5.03, 5.66, 30.72], [0.01, 4.41, 29.84], [3.79, 4.41, 29.0], [3.76, 5.66, 28.16], [4.9, 5.65, 27.11], [4.57, 4.4, 26.26], [3.52, 4.41, 40.59], [4.92, 4.41, 39.83], [3.92, 1.92, 39.57], [3.76, 3.16, 38.74], [5.03, 3.16, 37.84], [5.03, 1.92, 36.95], [3.77, 1.92, 36.07], [3.77, 3.16, 35.18], [5.03, 3.16, 34.29], [5.03, 1.92, 33.4], [3.77, 1.92, 32.51], [3.77, 3.16, 31.61], [5.03, 3.16, 30.72], [0.01, 1.91, 29.84], [3.78, 1.92, 29.0], [3.81, 3.17, 28.15], [4.99, 3.16, 27.13], [4.73, 1.88, 26.35], [3.52, 1.92, 40.59], [4.92, 1.92, 39.83], [1.4, 9.39, 39.57], [1.25, 0.67, 38.74], [2.51, 0.67, 37.84], [2.51, 9.39, 36.95], [1.25, 9.39, 36.07], [1.25, 0.67, 35.18], [2.51, 0.67, 34.29], [2.51, 9.39, 33.4], [1.25, 9.39, 32.51], [1.25, 0.67, 31.61], [2.51, 0.67, 30.72], [2.5, 9.39, 29.84], [1.25, 9.39, 28.9], [1.28, 0.66, 27.97], [2.65, 0.66, 27.1], [2.99, 9.39, 26.26], [1.0, 9.39, 40.59], [2.4, 9.39, 39.83], [1.4, 6.9, 39.57], [1.25, 8.15, 38.74], [2.51, 8.15, 37.84], [2.51, 6.9, 36.95], [1.25, 6.9, 36.07], [1.25, 8.15, 35.18], [2.51, 8.15, 34.29], [2.51, 6.9, 33.4], [1.25, 6.9, 32.51], [1.25, 8.15, 31.61], [2.51, 8.15, 30.72], [2.5, 6.9, 29.84], [1.24, 6.91, 28.89], [1.23, 8.15, 27.97], [2.55, 8.15, 27.12], [2.81, 6.87, 26.34], [1.0, 6.9, 40.59], [2.4, 6.9, 39.83], [1.4, 4.41, 39.57], [1.25, 5.66, 38.74], [2.51, 5.66, 37.84], [2.51, 4.41, 36.95], [1.25, 4.41, 36.07], [1.25, 5.66, 35.18], [2.51, 5.66, 34.29], [2.51, 4.41, 33.4], [1.25, 4.41, 32.51], [1.25, 5.66, 31.61], [2.51, 5.66, 30.72], [2.5, 4.41, 29.83], [1.25, 4.4, 28.9], [1.23, 5.65, 27.98], [2.58, 5.66, 27.22], [2.95, 4.42, 26.43], [1.0, 4.41, 40.59], [2.4, 4.41, 39.83], [1.4, 1.92, 39.57], [1.25, 3.16, 38.74], [2.51, 3.16, 37.84], [2.51, 1.92, 36.95], [1.25, 1.92, 36.07], [1.25, 3.16, 35.18], [2.51, 3.16, 34.29], [2.51, 1.92, 33.4], [1.25, 1.92, 32.51], [1.25, 3.16, 31.61], [2.51, 3.16, 30.72], [2.51, 1.92, 29.83], [1.27, 1.92, 28.89], [1.28, 3.16, 27.96], [2.65, 3.15, 27.17], [3.12, 1.93, 26.32], [1.0, 1.92, 40.59], [2.4, 1.92, 39.83]], "relaxed_positions_A": [[2.62, 4.96, 7.41], [4.93, 9.94, 7.41], [2.21, 7.79, 7.67], [0.31, 2.81, 7.67], [3.79, 3.78, 8.44], [3.77, 8.76, 8.44], [1.55, 6.2, 8.61], [0.97, 1.21, 8.61], [2.9, 2.09, 9.02], [4.66, 7.07, 9.02], [2.6, 4.78, 9.92], [4.96, 9.77, 9.92], [0.09, 4.8, 9.74], [2.43, 9.78, 9.74], [0.43, 2.19, 10.38], [2.1, 7.17, 10.37], [3.87, 6.12, 10.89], [3.69, 1.14, 10.89], [1.3, 3.84, 11.27], [1.22, 8.82, 11.27], [4.45, 7.86, 11.77], [3.11, 2.87, 11.77], [0.05, 5.19, 12.32], [2.47, 0.21, 12.32], [2.57, 5.25, 12.49], [4.99, 0.27, 12.49], [1.86, 7.89, 13.07], [0.66, 2.9, 13.07], [3.81, 3.84, 13.53], [3.75, 8.82, 13.53], [1.23, 6.13, 13.9], [1.29, 1.15, 13.9], [3.18, 2.08, 14.36], [4.37, 7.07, 14.36], [2.51, 4.75, 14.95], [0.01, 9.73, 14.95], [5.02, 4.75, 15.08], [2.53, 9.73, 15.08], [0.66, 2.08, 15.67], [1.86, 7.07, 15.67], [3.75, 6.13, 16.14], [3.81, 1.15, 16.14], [1.29, 3.84, 16.5], [1.23, 8.82, 16.5], [4.37, 7.89, 16.96], [3.18, 2.9, 16.96], [0.01, 5.22, 17.56], [2.51, 0.23, 17.56], [2.53, 5.22, 17.68], [5.02, 0.23, 17.68], [1.86, 7.89, 18.28], [0.66, 2.9, 18.28], [3.81, 3.84, 18.74], [3.75, 8.82, 18.74], [1.23, 6.13, 19.11], [1.29, 1.15, 19.11], [3.18, 2.08, 19.57], [4.37, 7.07, 19.57], [2.51, 4.73, 20.17], [0.01, 9.71, 20.17], [5.03, 4.75, 20.31], [2.53, 9.73, 20.31], [0.63, 2.09, 20.87], [1.88, 7.07, 20.87], [3.77, 6.12, 21.36], [3.78, 1.14, 21.36], [1.29, 3.83, 21.72], [1.23, 8.81, 21.72], [4.45, 7.81, 22.25], [3.11, 2.83, 22.25], [0.04, 5.17, 22.84], [2.48, 0.19, 22.84], [2.57, 5.21, 22.85], [4.98, 0.22, 22.85], [1.98, 7.81, 23.44], [0.54, 2.82, 23.44], [3.85, 3.85, 23.94], [3.7, 8.83, 23.94], [1.44, 6.17, 24.39], [1.07, 1.19, 24.39], [2.8, 2.07, 24.91], [4.76, 7.05, 24.91], [2.33, 4.52, 25.17], [0.19, 9.51, 25.16], [3.93, 9.43, 39.58], [3.77, 0.7, 38.74], [5.03, 0.7, 37.84], [5.04, 9.42, 36.96], [3.78, 9.42, 36.07], [3.78, 0.7, 35.18], [5.03, 0.7, 34.29], [5.03, 9.42, 33.4], [3.78, 9.42, 32.51], [3.78, 0.7, 31.62], [5.03, 0.7, 30.73], [5.04, 9.43, 29.84], [3.76, 9.43, 28.99], [3.77, 0.71, 28.15], [4.96, 0.7, 27.21], [4.59, 9.43, 26.43], [3.52, 9.43, 40.59], [4.93, 9.42, 39.84], [3.93, 6.93, 39.58], [3.77, 8.18, 38.74], [5.03, 8.18, 37.84], [5.04, 6.93, 36.96], [3.78, 6.93, 36.07], [3.78, 8.18, 35.18], [5.03, 8.18, 34.29], [5.03, 6.93, 33.4], [3.78, 6.93, 32.51], [3.78, 8.18, 31.62], [5.03, 8.18, 30.73], [5.04, 6.94, 29.84], [3.77, 6.94, 29.0], [3.73, 8.18, 28.14], [4.9, 8.17, 27.16], [4.44, 6.95, 26.31], [3.52, 6.93, 40.59], [4.93, 6.93, 39.84], [3.93, 4.44, 39.58], [3.77, 5.69, 38.74], [5.03, 5.69, 37.84], [5.04, 4.44, 36.96], [3.78, 4.44, 36.07], [3.78, 5.69, 35.18], [5.03, 5.69, 34.29], [5.03, 4.44, 33.4], [3.78, 4.44, 32.51], [3.78, 5.69, 31.62], [5.03, 5.69, 30.73], [0.01, 4.44, 29.84], [3.79, 4.44, 29.0], [3.78, 5.69, 28.15], [4.92, 5.69, 27.1], [4.59, 4.44, 26.25], [3.52, 4.44, 40.59], [4.93, 4.44, 39.84], [3.93, 1.95, 39.58], [3.77, 3.2, 38.74], [5.03, 3.19, 37.84], [5.04, 1.95, 36.96], [3.78, 1.95, 36.07], [3.78, 3.19, 35.18], [5.03, 3.19, 34.29], [5.03, 1.95, 33.4], [3.78, 1.95, 32.51], [3.78, 3.19, 31.62], [5.03, 3.19, 30.73], [0.01, 1.95, 29.84], [3.78, 1.95, 29.0], [3.82, 3.19, 28.14], [5.0, 3.2, 27.12], [4.73, 1.92, 26.33], [3.52, 1.95, 40.59], [4.93, 1.95, 39.84], [1.41, 9.43, 39.58], [1.25, 0.7, 38.74], [2.52, 0.7, 37.84], [2.52, 9.42, 36.96], [1.26, 9.42, 36.07], [1.26, 0.7, 35.18], [2.52, 0.7, 34.29], [2.52, 9.42, 33.4], [1.26, 9.42, 32.51], [1.26, 0.7, 31.62], [2.52, 0.7, 30.73], [2.5, 9.42, 29.84], [1.25, 9.42, 28.9], [1.27, 0.7, 27.97], [2.62, 0.7, 27.1], [2.97, 9.42, 26.25], [1.01, 9.43, 40.59], [2.41, 9.42, 39.84], [1.41, 6.93, 39.58], [1.25, 8.18, 38.74], [2.52, 8.18, 37.84], [2.52, 6.93, 36.96], [1.26, 6.93, 36.07], [1.26, 8.18, 35.18], [2.52, 8.18, 34.29], [2.52, 6.93, 33.4], [1.26, 6.93, 32.51], [1.26, 8.18, 31.62], [2.52, 8.18, 30.73], [2.5, 6.93, 29.84], [1.24, 6.93, 28.89], [1.23, 8.18, 27.96], [2.55, 8.18, 27.13], [2.82, 6.9, 26.33], [1.01, 6.93, 40.59], [2.41, 6.93, 39.84], [1.41, 4.44, 39.58], [1.25, 5.69, 38.74], [2.52, 5.69, 37.84], [2.52, 4.44, 36.96], [1.26, 4.44, 36.07], [1.26, 5.69, 35.18], [2.52, 5.69, 34.29], [2.52, 4.44, 33.4], [1.26, 4.44, 32.51], [1.26, 5.69, 31.62], [2.52, 5.69, 30.73], [2.51, 4.44, 29.84], [1.26, 4.43, 28.9], [1.24, 5.68, 27.97], [2.59, 5.69, 27.22], [2.96, 4.45, 26.43], [1.01, 4.44, 40.59], [2.41, 4.44, 39.84], [1.41, 1.95, 39.58], [1.25, 3.2, 38.74], [2.52, 3.19, 37.84], [2.52, 1.95, 36.96], [1.26, 1.95, 36.07], [1.26, 3.19, 35.18], [2.52, 3.19, 34.29], [2.52, 1.95, 33.4], [1.26, 1.95, 32.51], [1.26, 3.19, 31.62], [2.52, 3.19, 30.73], [2.52, 1.95, 29.84], [1.27, 1.95, 28.9], [1.28, 3.19, 27.96], [2.65, 3.18, 27.16], [3.11, 1.96, 26.31], [1.01, 1.95, 40.59], [2.41, 1.95, 39.84]], "largest_force_eV_per_A": 0.205}, "notes_on_the_results": {"warnings": ["HfO₂'s bare levels, and so the dipole, are those of its partly filled plane, and may be far from a real surface's. So may the line-up, where the crystals hardly bond.", "Alone, the slab of C has states deep in its gap, as a face that isn't fully reconstructed does. Its bare levels, the dipole and the work may therefore be far from a real surface's, and so may the line-up where the crystals hardly bond."]}, "run_times": ["structure search with the learned potential PET-MAD and D3 (228 atoms): 791 s on 16 vCPUs (Intel Xeon).", "r²SCAN+rVV10 potentials and edges of a bulk crystal in our DFT code, 2 runs (2 to 24 atoms): 7 to 12 s each on 16 vCPUs (AMD EPYC, Intel Xeon).", "HSE06 band edges of a bulk crystal in our DFT code (24 atoms): 25 s on 60 vCPUs (AMD EPYC).", "HSE06 band edges of a bulk crystal in our DFT code (2 atoms): 4 s on 16 vCPUs (AMD EPYC).", "r²SCAN+rVV10 relaxation of a slab in our DFT code, 4 runs (84 to 228 atoms): 78 to 3,713 s each on 16 vCPUs (AMD EPYC, Intel Xeon).", "r²SCAN+rVV10 single point of a slab in our DFT code, 3 runs (84 to 228 atoms): 27 to 286 s each on 16 vCPUs (AMD EPYC, Intel Xeon)."]}